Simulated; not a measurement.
{"material": "I-42m Cu₂ZnSiTe₄(001) on Cmcm SnSe(010)", "family": "junctions of semiconductors and insulators", "design": {"substrate": "SnSe Cmcm", "film": "Cu2ZnSiTe4", "fit": 1}, "method": "One abrupt interface between two stoichiometric slabs in vacuum, at 0 K, with the film strained to the substrate. Indices are on the axes of each space group's standard setting. Each crystal was relaxed beforehand in r²SCAN+rVV10 in VASP. The learned potential PET-MAD ranked its faces and endings, and with D3 chose the arrangement, and but for magnetic metals and some other magnets set the film's thinning and inner displacements and each slab's far face, which DFT holds as they are. r²SCAN+rVV10 in our DFT code (PAW, 480 eV, dipole correction) relaxed up to 6 Å on each side of the interface, and the same atoms of each slab alone, for up to three pairs of endings. The values are those of the pair with the highest work of separation less the cost of its two cuts, which is the potential's less what the bare slabs gain in DFT. Band edges are those of the unstrained bulk crystals in HSE06, plus any spin–orbit shift from r²SCAN in VASP, lined up by the atoms' potentials in each slab's middle, and followed to the interface along any field there.", "check_against_measurements": {"summary": "The valence offsets were compared with published measurements on 103 pairs, whatever face was measured, and the conduction offsets on 40, many of them derived from measured gaps. They were 0.91 and 0.93 eV off (root mean square). Half of the valence offsets were within 0.38 eV, but 19 missed by over 1 eV, and the worst by 3.9 eV. Sorted afterwards, those with a face that is said to be made neutral by a partly filled plane, or with a warning of a field, did no better than predicting no change, and those with a gap of over 6 eV were about 1.2 eV off. The work and the dipole are unchecked. About a fifth of the library was added after this comparison: most of its magnets, ordered alloys and semimetals, every crystal of over 24 atoms, and those with Pr, Nd or a noble gas.", "properties": {"valence offset": {"bar": "missed, with a mean error in a change of 0.92 eV, against a bar of 0.35 and 1.76 for predicting no change", "least_change_taken_as_resolved": "0.95 eV"}, "conduction offset": {"bar": "missed, with a mean error in a change of 0.70 eV, against a bar of 0.35 and 1.42 for predicting no change", "least_change_taken_as_resolved": "0.95 eV"}}}, "warnings": ["Nothing tests how far the two crystals would react in time, or whether this interface could be grown. Other faces, endings or oxygen contents can give very different values."], "caution": "Some of these results are doubtful; see the notes after them.", "substrate": {"formula": "SnSe", "space_group": "Cmcm", "lattice_lengths_A": [4.255, 11.738, 4.228], "face": "(010)", "cells_in_the_ending": 1, "outer_planes_before_relaxing": "SnSe, SnSe at 2.8 Å", "on_the_relaxed_bare_face": "each element's outermost atom lies at a depth of 0.0 Å for Sn and 0.3 Å for Se", "hse06_gap_eV": 0.49, "r2scan_rvv10_gap_without_spin_orbit_coupling_eV": 0.32, "spin_orbit_coupling_included": true, "bare_ionisation_energy_eV": 4.45, "bare_electron_affinity_eV": 3.96}, "film": {"formula": "Cu2ZnSiTe4", "space_group": "I-42m", "lattice_lengths_A": [5.952, 5.952, 11.845], "face": "(001)", "cells_in_the_ending": 1, "outer_planes_before_relaxing": "Cu, Te₂ at 1.4 Å, ZnSi at 3.0 Å (the cut goes through a plane of Cu₂, and leaves it partly filled, with Cu)", "on_the_relaxed_bare_face": "each element's outermost atom lies at a depth of 0.0 Å for Cu, 0.2 Å for Te, 1.7 Å for Zn and 1.7 Å for Si", "note": "The lattice lengths are the unstrained crystal's, and the bare levels the strained film's.", "hse06_gap_eV": 0.88, "r2scan_rvv10_gap_without_spin_orbit_coupling_eV": 0.5, "spin_orbit_coupling_included": true, "bare_ionisation_energy_eV": 4.73, "bare_electron_affinity_eV": 3.85}, "fit": "1 cell of Cu₂ZnSiTe₄(001) on 2 of SnSe(010), with [100] along [101], in 36.0 Å² and 64 atoms; the film is strained by +1.1% and +0.5% in the plane and −1.0% along its normal", "values": {"valence_offset_eV": 0.0, "conduction_offset_eV": 0.39, "work_of_separation_J_per_m2": 0.52, "shortest_distance_across_A": 2.59, "interface_dipole_eV": 0.28, "alignment": "between types I and II, as the two valence edges are nearly level"}, "standard_errors": {}, "definitions": {"valence_offset_eV": "The film's valence edge less the substrate's.", "conduction_offset_eV": "The film's conduction edge less the substrate's.", "work_of_separation_J_per_m2": "The energy to part the interface into two relaxed slabs, with the film still strained.", "shortest_distance_across_A": "The shortest distance between an atom of the substrate and one of the film.", "interface_dipole_eV": "How far joining raises the film's levels against the substrate's, from where a common vacuum level puts them."}, "search": ["the learned potential PET-MAD, with D3's dispersion, relaxed 32 placings, and has a work of separation of 0.51 J/m² for this one", "SnSe ends, before relaxing and in one cell of its face, in SnSe, SnSe at 2.8 Å", "Cu₂ZnSiTe₄ ends, before relaxing and in one cell of its face, in Cu, Te₂ at 1.4 Å, ZnSi at 3.0 Å (the cut goes through a plane of Cu₂, and leaves it partly filled, with Cu)"], "other_endings": [], "bonding": "shortest distance across 2.59 Å (Cu–Sn, the film's atom first); contacts within 1.17 times their covalent radii and 0.7 Å of both atoms' shortest: Cu–Sn 2.8 per nm² at 2.59 Å", "structure": {"cell_A": [[4.228, 4.255, 0.0], [-4.228, 4.255, 0.0], [0.0, 0.0, 60.48]], "symbols": "Sn Se Se Sn Sn Se Se Sn Sn Se Se Sn Sn Se Se Sn Sn Se Se Sn Sn Se Se Sn Sn Se Se Sn Sn Se Se Sn Cu Te Te Zn Si Te Te Cu Cu Te Te Zn Si Te Te Cu Cu Te Te Zn Si Te Te Cu Cu Te Te Zn Si Te Te Cu", "substrate_atoms": 32, "positions_from_the_learned_potential_A": [[-3.31, 4.09, 7.88], [-1.04, 6.31, 8.12], [-3.16, 4.18, 10.58], [-1.21, 6.19, 10.83], [1.06, 2.13, 13.81], [-1.06, 4.26, 14.06], [1.06, 2.13, 16.52], [-1.06, 4.26, 16.77], [-3.17, 4.26, 19.68], [-1.06, 6.38, 19.93], [-3.17, 4.26, 22.39], [-1.06, 6.38, 22.64], [1.03, 2.32, 25.56], [3.05, 4.24, 25.87], [0.79, 2.3, 28.26], [-0.95, 4.39, 28.55], [0.92, 4.09, 7.88], [-1.04, 2.06, 8.12], [1.07, 4.18, 10.58], [-1.21, 1.94, 10.83], [1.06, 6.38, 13.81], [3.17, 4.26, 14.06], [1.06, 6.38, 16.52], [3.17, 4.26, 16.77], [1.06, 4.26, 19.68], [-1.06, 2.13, 19.93], [1.06, 4.26, 22.39], [-1.06, 2.13, 22.64], [0.9, 6.68, 25.59], [-1.36, 4.43, 25.9], [0.97, 6.33, 28.32], [3.09, 4.5, 28.62], [2.49, 4.37, 52.6], [0.1, 4.49, 52.48], [-3.58, 4.24, 52.48], [0.38, 2.24, 50.99], [0.37, 6.5, 50.91], [-1.68, 6.52, 49.39], [-1.8, 2.23, 49.4], [-1.75, 4.37, 47.99], [2.48, 4.37, 47.99], [-3.86, 4.44, 46.58], [0.37, 4.3, 46.58], [0.38, 6.49, 45.06], [0.38, 2.24, 45.06], [-1.67, 2.24, 43.52], [-1.81, 6.5, 43.53], [2.48, 4.37, 42.13], [-1.74, 4.37, 42.13], [0.37, 4.44, 40.71], [-3.86, 4.3, 40.71], [0.38, 2.24, 39.19], [0.38, 6.5, 39.19], [-1.67, 6.5, 37.66], [-1.81, 2.24, 37.66], [-1.75, 4.37, 36.26], [2.48, 4.37, 36.26], [-3.85, 4.43, 34.84], [0.36, 4.32, 34.84], [0.35, 6.5, 33.27], [0.37, 2.25, 33.34], [-1.64, 2.07, 31.78], [2.37, 2.49, 31.79], [-1.67, 4.41, 31.05]], "relaxed_positions_A": [[-3.31, 4.09, 7.88], [-1.04, 6.31, 8.12], [-3.16, 4.18, 10.58], [-1.21, 6.19, 10.83], [1.06, 2.13, 13.81], [-1.06, 4.26, 14.06], [1.06, 2.13, 16.52], [-1.06, 4.26, 16.77], [-3.17, 4.26, 19.68], [-1.06, 6.38, 19.93], [-3.17, 4.26, 22.39], [-1.06, 6.38, 22.64], [1.05, 2.33, 25.56], [3.05, 4.27, 25.84], [0.83, 2.27, 28.26], [-0.94, 4.39, 28.54], [0.92, 4.09, 7.88], [-1.04, 2.06, 8.12], [1.07, 4.18, 10.58], [-1.21, 1.94, 10.83], [1.06, 6.38, 13.81], [3.17, 4.26, 14.06], [1.06, 6.38, 16.52], [3.17, 4.26, 16.77], [1.06, 4.26, 19.68], [-1.06, 2.13, 19.93], [1.06, 4.26, 22.39], [-1.06, 2.13, 22.64], [0.95, 6.66, 25.6], [-1.3, 4.38, 25.87], [0.96, 6.38, 28.32], [3.13, 4.49, 28.58], [2.48, 4.38, 52.59], [0.1, 4.5, 52.47], [-3.59, 4.25, 52.47], [0.37, 2.25, 50.98], [0.37, 6.51, 50.91], [-1.69, 6.53, 49.39], [-1.8, 2.24, 49.39], [-1.75, 4.38, 47.98], [2.48, 4.38, 47.99], [-3.86, 4.45, 46.57], [0.37, 4.31, 46.57], [0.37, 6.5, 45.05], [0.37, 2.25, 45.05], [-1.67, 2.25, 43.52], [-1.81, 6.51, 43.52], [2.48, 4.38, 42.12], [-1.75, 4.38, 42.12], [0.36, 4.45, 40.7], [-3.86, 4.31, 40.71], [0.37, 2.25, 39.18], [0.37, 6.51, 39.18], [-1.67, 6.51, 37.65], [-1.81, 2.25, 37.65], [-1.75, 4.38, 36.25], [2.48, 4.38, 36.25], [-3.85, 4.44, 34.84], [0.35, 4.32, 34.84], [0.35, 6.5, 33.28], [0.36, 2.25, 33.34], [-1.65, 2.07, 31.78], [2.37, 2.48, 31.77], [-1.65, 4.41, 31.04]], "largest_force_eV_per_A": 0.021}, "notes_on_the_results": {"known_limit": "Our DFT code often warns that a k-mesh, which is shifted off Γ, lacks the crystal's symmetry. For 107 bulk crystals with that warning, the HSE06 gaps were within 0.1 eV of VASP's. Its effect on the slabs is untested. ", "warnings": ["Cu₂ZnSiTe₄'s bare levels, and so the dipole, are those of its partly filled plane, and may be far from a real surface's. So may the line-up, where the crystals hardly bond.", "Alone, the slab of Cu₂ZnSiTe₄ has rearranged, moving an atom of Cu by 1.2 Å, much as in the joined cell. Its bare levels are that slab's, and the work is measured against it."]}, "run_times": ["structure search with the learned potential PET-MAD and D3 (64 atoms): 130 s on 16 vCPUs (AMD EPYC).", "r²SCAN+rVV10 potentials and edges of a bulk crystal in our DFT code, 2 runs (4 to 8 atoms): 6 to 8 s each on 16 vCPUs (AMD EPYC).", "HSE06 band edges of a bulk crystal in our DFT code, 2 runs (4 to 8 atoms): 9 to 17 s each on 16 vCPUs (AMD EPYC).", "r²SCAN+rVV10 relaxation of a slab in our DFT code, 3 runs (32 to 64 atoms): 64 to 153 s each on 16 vCPUs (AMD EPYC, Intel Xeon).", "r²SCAN+rVV10 single point of a slab in our DFT code, 3 runs (32 to 64 atoms): 23 to 97 s each on 16 vCPUs (AMD EPYC)."]}